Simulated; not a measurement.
{"material": "Pnma Ni₂Si(100) on C2/c YNbO₄(010)", "family": "metals on semiconductors and insulators", "design": {"substrate": "YNbO4", "film": "Ni2Si", "fit": 1}, "method": "One abrupt interface between two stoichiometric slabs in vacuum, at 0 K, with the film strained to the substrate. Indices are on the axes of each space group's standard setting. Each crystal was relaxed beforehand in r²SCAN+rVV10 in VASP. The learned potential PET-MAD ranked its faces and endings, and with D3 chose the arrangement, and but for magnetic metals and some other magnets set the film's thinning and inner displacements and each slab's far face, which DFT holds as they are. r²SCAN+rVV10 in our DFT code (PAW, 480 eV, dipole correction) relaxed up to 6 Å on each side of the interface, and the same atoms of each slab alone, for up to three pairs of endings. The values are those of the pair with the highest work of separation less the cost of its two cuts, which is the potential's less what the bare slabs gain in DFT. Band edges are those of the unstrained bulk crystals in HSE06, plus any spin–orbit shift from r²SCAN in VASP, lined up by the atoms' potentials in each slab's middle, and followed to the interface along any field there.", "check_against_measurements": {"summary": "The barriers were compared with published measurements on 249 pairs, whatever face was measured and with a pair's two barriers related by its measured gap, and were 0.45 eV off for electrons and 0.53 for holes (root mean square), with the largest misses on wide gaps. Their differences between two substrates under one metal beat predicting none, though for electrons only narrowly without the gaps of over 5 eV, but those between two metals on one substrate didn't: they were 0.44 eV off against 0.38, though 70% of those measured at 0.2 eV or more had the right sign. The works were compared with those of 62 pairs, mostly from liquid drops on ceramics or glass and then raised by 28% (the median by which the solid metals' calculated surface energies exceed their liquids' measured surface tensions), and were 0.76 J/m² too high on average, most of all on nitrides, SiC and diamond, and their differences were worse than predicting none (1.04 against 0.54 J/m²). The dipole is unchecked. Where two metals' barriers were calculated to differ by 0.65 eV or more, the measured difference was typically a third of that, so a ranking of metals is the calculation's, and may not hold in real contacts. The 25 electron barriers that were calculated at 0.6 eV or less, with 1.5 eV or more for holes, were 0.5 eV too low on average. About a fifth of the library was added after this comparison: most of its magnets, ordered alloys and semimetals, every crystal of over 24 atoms, and those with Pr, Nd or a noble gas. Eleven electron barriers with those metals, seven of them Cr's, were then 0.77 eV off, or 0.43 without Cr on BN, which was 2.2 eV too low. Three more were stopped unfinished.", "properties": {"electron barrier": {"bar": "missed, with an error in a change of substrate of 0.63 eV, against a bar of 0.40 and 1.31 for predicting no change", "least_change_taken_as_resolved": "0.65 eV"}, "hole barrier": {"bar": "missed, with an error in a change of substrate of 0.80 eV, against a bar of 0.40 and 1.71 for predicting no change", "least_change_taken_as_resolved": "0.8 eV"}}, "failed": {"a barrier's change between two metals on one substrate": "an error of 0.44 eV, against a bar of 0.40 and 0.38 for predicting no change", "work of separation": "an error in a change of 1.04 J/m², against a bar of 0.45 and 0.54 for predicting no change"}}, "known_limit": "Against measurements of liquid metals on crystals with a gap, this method's works of separation did worse than predicting no change. They are those of ideal, clean faces, and can be many times the measured ones, above all on diamond, SiC and nitrides. Our DFT code often warns that a k-mesh, which is shifted off Γ, lacks the crystal's symmetry. For 107 bulk crystals with that warning, the HSE06 gaps were within 0.1 eV of VASP's. Its effect on the slabs is untested.", "warnings": ["Nothing tests how far the two crystals would react in time, or whether this interface could be grown. Other faces, endings or oxygen contents can give very different values."], "substrate": {"formula": "YNbO4", "space_group": "C2/c", "lattice_lengths_A": [7.042, 10.927, 5.073], "face": "(010)", "cells_in_the_ending": 1, "outer_planes_before_relaxing": "O₂, YNb at 1.0 Å, O₂ at 2.0 Å, O₂ at 2.7 Å", "on_the_relaxed_bare_face": "each element's outermost atom lies at a depth of 0.0 Å for O, 1.0 Å for Y and 1.1 Å for Nb", "hse06_gap_eV": 5.18, "r2scan_rvv10_gap_without_spin_orbit_coupling_eV": 4.1, "spin_orbit_coupling_included": true, "bare_ionisation_energy_eV": 8.47, "bare_electron_affinity_eV": 3.29}, "film": {"formula": "Ni2Si", "space_group": "Pnma", "lattice_lengths_A": [4.913, 3.698, 6.996], "face": "(100)", "cells_in_the_ending": 1, "outer_planes_before_relaxing": "Ni, Ni at 0.4 Å, NiSi at 1.1 Å, NiSi at 1.7 Å", "on_the_relaxed_bare_face": "each element's outermost atom lies at a depth of 0.0 Å for Ni and 0.7 Å for Si", "note": "The lattice lengths are the unstrained crystal's, and the bare levels the strained film's.", "bare_work_function_eV": 4.54}, "fit": "2 cells of Ni₂Si(100) on 2 of YNbO₄(010), with [001] along [100], in 53.5 Å² and 156 atoms; the film is strained by +4.0% and −0.7% in the plane and −1.5% along its normal", "values": {"electron_barrier_eV": 0.83, "hole_barrier_eV": 4.35, "work_of_separation_J_per_m2": 1.3, "shortest_distance_across_A": 1.88, "interface_dipole_eV": 0.42}, "standard_errors": {}, "definitions": {"electron_barrier_eV": "The substrate's conduction edge less the Fermi level.", "hole_barrier_eV": "The Fermi level less the substrate's valence edge.", "work_of_separation_J_per_m2": "The energy to part the interface into two relaxed slabs, with the film still strained.", "shortest_distance_across_A": "The shortest distance between an atom of the substrate and one of the film.", "interface_dipole_eV": "How far joining raises the film's levels against the substrate's, from where a common vacuum level puts them."}, "search": ["the learned potential PET-MAD, with D3's dispersion, relaxed 30 placings of 3 pairs of endings, and has a work of separation of 1.53 J/m² for this one", "YNbO₄ ends, before relaxing and in one cell of its face, in O₂, YNb at 1.0 Å, O₂ at 2.0 Å, O₂ at 2.7 Å", "Ni₂Si ends, before relaxing and in one cell of its face, in Ni, Ni at 0.4 Å, NiSi at 1.1 Å, NiSi at 1.7 Å"], "other_endings": ["in the same DFT with Ni₂Si ending in Ni, NiSi at 0.7 Å, NiSi at 1.3 Å, Ni at 2.0 Å, which ranks 0.16 J/m² behind: electron barrier 0.59 eV, hole barrier 4.59 eV, dipole +0.88 eV and work of separation 1.05 J/m², with a bare work function of 4.76 eV for Ni₂Si and Ni–O nearest across (its joined cell's furthest atom, of Si, moved 0.50 Å)", "in the same DFT with Ni₂Si ending in NiSi, NiSi at 0.7 Å, Ni at 1.4 Å, Ni at 1.8 Å, which ranks 0.40 J/m² behind: electron barrier 0.40 eV, hole barrier 4.78 eV, dipole +0.91 eV and work of separation 0.90 J/m², with a bare work function of 4.60 eV for Ni₂Si and Si–O nearest across (its joined cell's furthest atom, of O, moved 0.31 Å; less sure, for charge in r²SCAN's own bands)"], "bonding": "shortest distance across 1.88 Å (Ni–O, the film's atom first); contacts within 1.17 times their covalent radii and 0.7 Å of both atoms' shortest: Ni–O 7.5 per nm² at 1.88–1.95 Å, Si–Y 1.9 per nm² at 3.44 Å, Ni–Y 1.9 per nm² at 3.63 Å", "structure": {"cell_A": [[-4.672, 5.27, 0.0], [-5.474, -5.27, 0.0], [0.0, 0.0, 48.0]], "symbols": "O O Y Nb O O O O Nb Y O O O O Y Nb O O O O Nb Y O O O O Y Nb O O O O Nb Y O O O O Y Nb O O O O Nb Y O O O O Y Nb O O O O Nb Y O O O O Y Nb O O O O Nb Y O O O O Y Nb O O O O Nb Y O O O O Y Nb O O O O Nb Y O O Ni Si Si Ni Ni Ni Ni Si Si Ni Ni Ni Ni Si Si Ni Ni Ni Ni Si Si Ni Ni Ni Ni Si Si Ni Ni Ni Ni Si Si Ni Ni Ni Ni Si Si Ni Ni Ni Ni Si Si Ni Ni Ni Ni Si Si Ni Ni Ni Ni Si Si Ni Ni Ni", "substrate_atoms": 96, "positions_from_the_learned_potential_A": [[-5.32, -1.09, 7.2], [-2.28, 1.1, 7.2], [-3.6, 2.64, 8.19], [-6.34, 0.0, 8.25], [-7.56, -1.26, 9.08], [-5.52, -4.01, 9.08], [-2.63, 1.31, 9.89], [-4.57, 3.96, 9.89], [-3.8, 0.0, 10.66], [-6.54, -2.63, 10.91], [-5.01, 0.84, 11.79], [-7.67, -0.84, 11.78], [-2.41, 1.79, 12.67], [-4.8, 3.48, 12.67], [-6.34, -0.0, 13.57], [-3.6, 2.64, 13.81], [-4.76, 1.34, 14.63], [-7.92, -1.34, 14.63], [-5.38, -1.34, 15.32], [-2.23, 1.34, 15.32], [-6.54, -2.64, 16.14], [-3.8, 0.0, 16.39], [-7.74, -1.79, 17.28], [-5.35, -3.48, 17.28], [-5.15, -0.84, 18.13], [-2.46, 0.84, 18.13], [-3.6, 2.64, 19.03], [-6.34, -0.0, 19.27], [-7.5, -1.3, 20.09], [-5.58, -3.97, 20.09], [-2.64, 1.3, 20.79], [-4.56, 3.97, 20.79], [-3.8, 0.0, 21.61], [-6.54, -2.64, 21.85], [-5.0, 0.84, 22.75], [-7.68, -0.84, 22.75], [-2.41, 1.79, 23.63], [-4.8, 3.48, 23.66], [-6.35, 0.0, 24.46], [-3.6, 2.62, 24.76], [-4.85, 1.37, 25.57], [-7.87, -1.38, 25.59], [-5.26, -1.36, 26.29], [-2.37, 1.38, 26.28], [-6.56, -2.61, 26.99], [-3.79, -0.01, 27.29], [-7.33, -1.42, 28.2], [-5.79, -3.88, 28.11], [-4.92, 4.18, 7.2], [-7.35, 1.1, 7.2], [-4.0, -2.63, 8.19], [-1.27, 0.0, 8.25], [-2.49, -1.26, 9.08], [-5.11, 1.26, 9.08], [-7.7, 1.31, 9.89], [-4.97, -1.31, 9.89], [-8.88, 0.0, 10.66], [-6.14, 2.64, 10.91], [-5.41, -4.43, 11.79], [-2.6, -0.84, 11.78], [-7.48, 1.79, 12.67], [-5.2, -1.79, 12.67], [-1.27, -0.0, 13.57], [-4.01, -2.64, 13.81], [-5.17, -3.93, 14.63], [-2.84, -1.34, 14.63], [-4.98, 3.93, 15.32], [-7.3, 1.34, 15.32], [-6.14, 2.64, 16.14], [-8.88, 0.0, 16.39], [-2.66, -1.79, 17.28], [-4.95, 1.79, 17.28], [-4.75, 4.43, 18.13], [-7.54, 0.84, 18.13], [-4.01, -2.64, 19.03], [-1.27, -0.0, 19.27], [-2.43, -1.3, 20.09], [-5.18, 1.3, 20.09], [-7.72, 1.3, 20.79], [-4.97, -1.3, 20.79], [-8.88, 0.0, 21.61], [-6.14, 2.64, 21.85], [-5.4, -4.43, 22.75], [-2.61, -0.84, 22.75], [-7.48, 1.79, 23.63], [-5.2, -1.79, 23.63], [-1.26, 0.0, 24.47], [-4.0, -2.62, 24.74], [-5.22, -3.89, 25.57], [-2.76, -1.37, 25.55], [-4.92, 3.95, 26.37], [-7.36, 1.28, 26.3], [-6.13, 2.59, 27.02], [-8.87, 0.01, 27.33], [-2.72, -1.85, 28.12], [-5.01, 1.68, 28.2], [-2.26, 2.24, 40.8], [-3.77, 3.95, 40.7], [-2.84, 0.07, 40.34], [-5.98, 3.59, 40.21], [-4.41, 1.79, 39.69], [-0.92, 0.77, 39.27], [-4.01, 4.27, 38.47], [-2.49, 2.51, 38.51], [-1.54, -1.42, 37.96], [-3.06, 0.32, 37.9], [-4.64, 2.15, 37.22], [-0.64, 0.39, 36.8], [-2.24, 2.24, 36.22], [-3.76, 3.98, 36.06], [-2.79, 0.03, 35.61], [-5.95, 3.55, 35.47], [-4.33, 1.7, 34.82], [-0.96, 0.84, 34.45], [-3.99, 4.26, 33.79], [-2.49, 2.51, 33.67], [-1.51, -1.42, 33.21], [-3.03, 0.3, 33.03], [-4.64, 2.16, 32.41], [-0.65, 0.48, 32.1], [-2.27, 2.32, 31.4], [-3.77, 4.05, 30.88], [-2.84, 0.19, 30.66], [-5.98, 3.68, 30.91], [-4.43, 1.84, 30.03], [-0.78, 0.77, 29.8], [-5.0, -0.4, 40.8], [-6.51, 1.32, 40.7], [-5.58, -2.56, 40.34], [-8.72, 0.96, 40.21], [-7.15, -0.85, 39.69], [-3.66, -1.86, 39.27], [-6.75, 1.63, 38.47], [-5.23, -0.12, 38.51], [-4.27, -4.06, 37.96], [-5.8, -2.32, 37.9], [-7.37, -0.49, 37.22], [-3.38, -2.24, 36.8], [-4.98, -0.4, 36.22], [-6.49, 1.34, 36.06], [-5.53, -2.61, 35.61], [-8.69, 0.92, 35.47], [-7.06, -0.92, 34.82], [-3.7, -1.77, 34.45], [-6.74, 1.63, 33.79], [-5.22, -0.11, 33.64], [-4.24, -4.08, 33.19], [-5.78, -2.33, 33.09], [-7.38, -0.47, 32.39], [-3.42, -2.19, 32.11], [-4.98, -0.33, 31.36], [-6.5, 1.41, 31.03], [-5.53, -2.51, 30.79], [-8.68, 1.0, 30.81], [-7.09, -0.88, 30.03], [-3.51, -1.88, 29.8]], "relaxed_positions_A": [[-5.32, -1.09, 7.2], [-2.28, 1.1, 7.2], [-3.6, 2.64, 8.19], [-6.34, 0.0, 8.25], [-7.56, -1.26, 9.08], [-5.52, -4.01, 9.08], [-2.63, 1.31, 9.89], [-4.57, 3.96, 9.89], [-3.8, 0.0, 10.66], [-6.54, -2.63, 10.91], [-5.01, 0.84, 11.79], [-7.67, -0.84, 11.78], [-2.41, 1.79, 12.67], [-4.8, 3.48, 12.67], [-6.34, 0.0, 13.57], [-3.6, 2.64, 13.81], [-4.76, 1.34, 14.63], [-7.92, -1.34, 14.63], [-5.38, -1.34, 15.32], [-2.23, 1.34, 15.32], [-6.54, -2.64, 16.14], [-3.8, 0.0, 16.39], [-7.74, -1.79, 17.28], [-5.35, -3.48, 17.28], [-5.15, -0.84, 18.13], [-2.46, 0.84, 18.13], [-3.6, 2.64, 19.03], [-6.34, 0.0, 19.27], [-7.5, -1.3, 20.09], [-5.58, -3.97, 20.09], [-2.64, 1.3, 20.79], [-4.56, 3.97, 20.79], [-3.8, 0.0, 21.61], [-6.54, -2.64, 21.85], [-5.0, 0.84, 22.75], [-7.68, -0.84, 22.75], [-2.42, 1.78, 23.6], [-4.8, 3.49, 23.62], [-6.35, -0.0, 24.5], [-3.61, 2.62, 24.75], [-4.85, 1.37, 25.54], [-7.87, -1.38, 25.56], [-5.26, -1.34, 26.27], [-2.38, 1.37, 26.25], [-6.57, -2.61, 26.98], [-3.79, -0.01, 27.33], [-7.37, -1.45, 28.19], [-5.82, -3.88, 28.1], [-4.92, 4.18, 7.2], [-7.35, 1.1, 7.2], [-4.0, -2.63, 8.19], [-1.27, 0.0, 8.25], [-2.49, -1.26, 9.08], [-5.11, 1.26, 9.08], [-7.7, 1.31, 9.89], [-4.97, -1.31, 9.89], [-8.88, 0.0, 10.66], [-6.14, 2.64, 10.91], [-5.41, -4.43, 11.79], [-2.6, -0.84, 11.78], [-7.48, 1.79, 12.67], [-5.2, -1.79, 12.67], [-1.27, 0.0, 13.57], [-4.01, -2.64, 13.81], [-5.17, -3.93, 14.63], [-2.84, -1.34, 14.63], [-4.98, 3.93, 15.32], [-7.3, 1.34, 15.32], [-6.14, 2.64, 16.14], [-8.88, 0.0, 16.39], [-2.66, -1.79, 17.28], [-4.95, 1.79, 17.28], [-4.75, 4.43, 18.13], [-7.54, 0.84, 18.13], [-4.01, -2.64, 19.03], [-1.27, 0.0, 19.27], [-2.43, -1.3, 20.09], [-5.18, 1.3, 20.09], [-7.72, 1.3, 20.79], [-4.97, -1.3, 20.79], [-8.88, 0.0, 21.61], [-6.14, 2.64, 21.85], [-5.4, -4.43, 22.75], [-2.61, -0.84, 22.75], [-7.49, 1.78, 23.6], [-5.2, -1.78, 23.6], [-1.26, 0.0, 24.51], [-4.0, -2.63, 24.74], [-5.22, -3.89, 25.54], [-2.77, -1.37, 25.52], [-4.9, 3.96, 26.32], [-7.37, 1.28, 26.27], [-6.13, 2.6, 27.01], [-8.88, 0.01, 27.34], [-2.7, -1.85, 28.11], [-5.02, 1.7, 28.19], [-2.24, 2.25, 40.85], [-3.75, 3.96, 40.75], [-2.83, 0.08, 40.39], [-5.97, 3.6, 40.26], [-4.4, 1.79, 39.74], [-0.91, 0.78, 39.32], [-4.0, 4.28, 38.52], [-2.48, 2.52, 38.56], [-1.52, -1.42, 38.01], [-3.05, 0.32, 37.95], [-4.62, 2.16, 37.27], [-0.63, 0.4, 36.85], [-2.23, 2.25, 36.27], [-3.74, 3.98, 36.11], [-2.78, 0.03, 35.66], [-5.94, 3.56, 35.52], [-4.28, 1.66, 34.84], [-0.99, 0.89, 34.45], [-4.0, 4.27, 33.88], [-2.51, 2.54, 33.59], [-1.5, -1.43, 33.23], [-3.02, 0.3, 33.0], [-4.68, 2.18, 32.43], [-0.61, 0.45, 32.1], [-2.26, 2.29, 31.36], [-3.77, 4.04, 30.83], [-2.82, 0.17, 30.63], [-5.98, 3.66, 30.91], [-4.37, 1.82, 30.02], [-0.74, 0.66, 29.79], [-4.98, -0.39, 40.85], [-6.49, 1.33, 40.75], [-5.57, -2.55, 40.39], [-8.7, 0.96, 40.26], [-7.14, -0.84, 39.74], [-3.64, -1.86, 39.32], [-6.74, 1.64, 38.52], [-5.21, -0.12, 38.56], [-4.26, -4.05, 38.01], [-5.78, -2.31, 37.95], [-7.36, -0.48, 37.27], [-3.36, -2.24, 36.85], [-4.97, -0.39, 36.27], [-6.48, 1.35, 36.11], [-5.51, -2.6, 35.66], [-8.67, 0.92, 35.52], [-7.02, -0.96, 34.84], [-3.72, -1.72, 34.46], [-6.74, 1.64, 33.87], [-5.24, -0.08, 33.56], [-4.23, -4.08, 33.22], [-5.77, -2.33, 33.06], [-7.41, -0.47, 32.42], [-3.38, -2.23, 32.12], [-4.95, -0.36, 31.34], [-6.48, 1.36, 30.95], [-5.54, -2.53, 30.75], [-8.67, 0.99, 30.83], [-7.07, -0.88, 30.03], [-3.52, -1.89, 29.8]], "largest_force_eV_per_A": 0.039}, "run_times": ["structure search with the learned potential PET-MAD and D3 (156 atoms): 269 s on 16 vCPUs (AMD EPYC).", "r²SCAN+rVV10 potentials and edges of a bulk crystal in our DFT code (12 atoms): 5 s on 16 vCPUs (AMD EPYC).", "HSE06 band edges of a bulk crystal in our DFT code (12 atoms): 24 s on 16 vCPUs (Intel Xeon).", "r²SCAN+rVV10 relaxation of a slab in our DFT code, 7 runs (60 to 156 atoms): 39 to 368 s each on 16 vCPUs (AMD EPYC).", "r²SCAN+rVV10 single point of a slab in our DFT code, 7 runs (60 to 156 atoms): 51 to 481 s each on 16 vCPUs (AMD EPYC)."]}